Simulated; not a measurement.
{"property": "how strain changes a point defect's energies", "host": "silicon", "formula": "Si", "defect": "Bi on a site of Si paired with Te on a site of Si", "symbol": "Bi_Si–Te_Si", "method": "Plane-wave PAW DFT, in a supercell of 256 sites with one k-point away from Γ, Gaussian smearing of 0.01 eV and no symmetry, at 0 K and without vibrations, dispersion or spin–orbit coupling. Each charge starts from its own lowest site, structure and spin, which a search of many sites, rebonded shapes and random moves had found in r²SCAN and HSE06, without strain and with an older build. HSE06 relaxed the atoms to 0.005 eV/Å without strain, and to 0.01 at each strain of the series. DD-r²SCAN and r²SCAN each moved the atoms again, without strain. Each method has its own lattice and elastic constants, and its cutoff's middle is 390 eV in HSE06, 450 eV in DD-r²SCAN and 450 eV in r²SCAN. DD-r²SCAN is a dielectric-dependent global hybrid on r²SCAN, whose 8.5% of exact exchange is the inverse of r²SCAN's optical permittivity. G₀W₀ gives only the slope of the host's gap, on r²SCAN's orbitals and lattice and among 6×6×6 k-points, and warned that its gap or screening isn't converged. Each relaxed cell was searched for lower electronic states, with an open shell's net spin held. A strained one starts from the unstrained structure and magnetic order, so another form may come lower under strain. Dipoles come from the stress less the perfect supercell's, averaged over the defect's own symmetry. Charged formation energies have Kumagai and Oba's correction, with r²SCAN's static permittivity and its slope in the strain. Their dipoles take the band edge's own slope, in place of the program's estimated offset.", "known_error": "Against measurements, and as a share of their mean size, HSE06 missed the volumes of 12 dopants in Si, Ge, GaAs and diamond by 20% on average, the pressure shifts of 16 levels in Si, Ge, GaAs and InP by 19%, and the traceless dipoles of 6 defects in Si and diamond by 26%, with every clear sign right. Most of those levels' shifts are largely the band's own. No other host was checked, and so no oxide or nitride.", "definitions": "Strain and stress are positive in tension. The conventional cell's a lies along x and its b in the plane of x and y, and tensors are listed as xx, yy, zz, yz, xz and xy. The elastic dipole is minus the formation energy's slope in the strain, with the atoms' chemical potentials fixed. The relaxation volume is that energy's slope in the pressure, where 1 Å³ is 6.24 meV/GPa. It's the crystal's change of volume at a fixed number of sites. An atom's listed neighbours are only its nearest, and may leave out bonds that are over about a tenth longer. A charged defect's values depend on where its electrons go, and have the Fermi level tied to the valence band's top unless they name the conduction band. Where a strain splits either edge, dipoles and slopes take its mean, while the series takes the highest valence state and the lowest conduction one. Under biaxial strain the crystal is a film on the named plane with a free face, and under uniaxial stress a bar along the named direction with free sides, both by linear elasticity. Slopes are for the printed orientation under each equivalent plane or direction. The series takes at each sign the one that lowers the energy most, as if the defect could turn. Each charge is oriented and turned by itself, so the difference of two charges' printed slopes needn't be a level's.", "notes": ["At the charge +3: In the search this pair lay above its separated parts at every Fermi level, so it isn't bound, and would last only while they can't move."], "host_crystal": {"space_group": "Fd-3m", "a_b_c_Å": {"HSE06": [5.439, 5.439, 5.439], "DD-r²SCAN": [5.438, 5.438, 5.438], "r²SCAN": [5.444, 5.444, 5.444]}, "volume_per_atom_Å3": {"HSE06": 20.11, "DD-r²SCAN": 20.1, "r²SCAN": 20.17}, "bulk_modulus_GPa": {"HSE06": 98, "DD-r²SCAN": 99, "r²SCAN": 97}, "elastic_constants_in_HSE06_GPa": {"C11": 169, "C12": 63, "C44": 81}, "band_gap_eV": {"HSE06": 1.14, "DD-r²SCAN": 1.13, "r²SCAN": 0.77}, "gap_under_pressure_meV_per_GPa": {"HSE06": -17.8, "DD-r²SCAN": -17.0, "r²SCAN": -17.7, "G₀W₀": -15.4}, "dipole_to_add_per_unit_charge_for_the_conduction_band_in_HSE06_eV": [-1.7, -1.7, -1.7, 0.0, 0.0, 0.0]}, "states": [{"charge": 3, "net_spin_μB": 0, "structure_in_HSE06": {"point_group_within_0.04_Å": "3m", "in_words": "One Te has 3 Si at 2.60 Å and 1 Bi at 2.89 Å, and lies 0.18 Å from a site of Si, which in the perfect crystal has 4 neighbours at a mean 2.35 Å. One Bi has 3 Si at 2.62 Å and 1 Te at 2.89 Å, and lies 0.35 Å from a site of Si, which in the perfect crystal has 4 neighbours at a mean 2.35 Å. The host's other largest moves are Si by 0.36 Å, Si by 0.36 Å, Si by 0.36 Å and Si by 0.31 Å.", "nearest_atoms_Å": ["Bi -0.83 0.83 0.83", "Te 0.83 -0.83 -0.83", "Si -0.80 -2.27 -2.27", "Si 2.27 0.80 -2.27", "Si 2.27 -2.27 0.80", "Si 0.94 2.19 2.19", "Si -2.19 2.19 -0.94", "Si -2.19 -0.94 2.19"]}, "Bader_charges_and_volumes_in_HSE06": "Te -0.63 e and 33.3 Å³; Bi -0.05 e and 30.6 Å³", "elastic_dipole_eV": {"HSE06": [17.7, 17.7, 17.7, -0.6, 0.6, 0.6], "DD-r²SCAN": [18.1, 18.1, 18.1, -0.7, 0.7, 0.7], "r²SCAN": [18.1, 18.1, 18.1, -0.7, 0.7, 0.7]}, "relaxation_volume_Å3": {"HSE06": 28.9, "DD-r²SCAN": 29.3, "r²SCAN": 29.9}, "relaxation_volume_with_the_Fermi_level_at_the_conduction_band_Å3": {"HSE06": 20.3, "DD-r²SCAN": 21.1, "r²SCAN": 21.4}, "slopes_of_the_formation_energy": {"meV_per_%_of_biaxial_strain": {"(0 0 1), (0 1 0), (1 0 0)": {"HSE06": -222, "DD-r²SCAN": -229, "r²SCAN": -229}}, "meV_per_%_of_strain_under_uniaxial_stress": {"[1 1 0], [1 0 1], [0 1 -1]": {"HSE06": -111, "DD-r²SCAN": -114, "r²SCAN": -115}, "[1 -1 0], [1 0 -1], [0 1 1]": {"HSE06": -97, "DD-r²SCAN": -100, "r²SCAN": -100}}}}, {"charge": 1, "net_spin_μB": 0, "structure_in_HSE06": {"point_group_within_0.04_Å": "3m", "in_words": "One Bi has 3 Si at 2.62 Å, and lies 0.21 Å from a site of Si, which in the perfect crystal has 4 neighbours at a mean 2.35 Å. One Te lies between the sites, with 3 Si at 2.55 Å. A site of Si, which in the perfect crystal has 4 neighbours at a mean 2.35 Å, is empty, with 1 Bi at 2.15 Å and 3 Si at 2.69 Å from its middle. The host's other largest moves are Si by 0.34 Å, Si by 0.34 Å and Si by 0.34 Å.", "nearest_atoms_Å": ["Bi -1.04 1.04 1.04", "Te 0.84 -0.84 -0.84", "Si 1.76 1.35 -1.76", "Si 1.76 -1.76 1.35", "Si -1.35 -1.76 -1.76", "Si -2.65 -0.26 2.65", "Si -2.65 2.65 -0.26", "Si 0.26 2.65 2.65"]}, "Bader_charges_and_volumes_in_HSE06": "Bi -0.07 e and 32.4 Å³; Te -0.70 e and 30.3 Å³", "elastic_dipole_eV": {"HSE06": [16.1, 16.1, 16.1, 1.8, -1.8, -1.8], "DD-r²SCAN": [16.6, 16.6, 16.6, 1.8, -1.8, -1.8], "r²SCAN": [16.5, 16.5, 16.5, 1.7, -1.7, -1.7]}, "relaxation_volume_Å3": {"HSE06": 26.3, "DD-r²SCAN": 26.9, "r²SCAN": 27.3}, "relaxation_volume_with_the_Fermi_level_at_the_conduction_band_Å3": {"HSE06": 23.4, "DD-r²SCAN": 24.2, "r²SCAN": 24.5}, "slopes_of_the_formation_energy": {"meV_per_%_of_biaxial_strain": {"(0 0 1), (0 1 0), (1 0 0)": {"HSE06": -202, "DD-r²SCAN": -210, "r²SCAN": -209}}, "meV_per_%_of_strain_under_uniaxial_stress": {"[1 1 0], [1 0 1], [0 1 -1]": {"HSE06": -75, "DD-r²SCAN": -79, "r²SCAN": -80}, "[1 -1 0], [1 0 -1], [0 1 1]": {"HSE06": -113, "DD-r²SCAN": -118, "r²SCAN": -116}}}}, {"charge": 0, "net_spin_μB": 1, "structure_in_HSE06": {"point_group_within_0.04_Å": "3m", "in_words": "One Bi has 3 Si at 2.62 Å, and lies 0.20 Å from a site of Si, which in the perfect crystal has 4 neighbours at a mean 2.35 Å. One Te has 3 Si at 2.58 Å, and lies 1.04 Å from a site of Si, which in the perfect crystal has 4 neighbours at a mean 2.35 Å. The host's other largest moves are Si by 0.38 Å, Si by 0.38 Å and Si by 0.38 Å.", "nearest_atoms_Å": ["Te -0.92 0.92 0.92", "Bi 0.92 -0.92 -0.92", "Si 1.25 1.91 1.91", "Si -1.91 -1.25 1.91", "Si -1.91 1.91 -1.25", "Si -0.39 -2.53 -2.53", "Si 2.53 0.39 -2.53", "Si 2.53 -2.53 0.39"]}, "Bader_charges_and_volumes_in_HSE06": "Bi -0.04 e and 32.1 Å³; Te -0.59 e and 30.2 Å³", "elastic_dipole_eV": {"HSE06": [15.0, 15.0, 15.0, 1.4, -1.4, -1.4], "DD-r²SCAN": [15.7, 15.7, 15.7, 1.4, -1.4, -1.4], "r²SCAN": [15.5, 15.5, 15.5, 1.3, -1.3, -1.3]}, "relaxation_volume_Å3": {"HSE06": 24.6, "DD-r²SCAN": 25.4, "r²SCAN": 25.6}, "slopes_of_the_formation_energy": {"meV_per_%_of_biaxial_strain": {"(0 0 1), (0 1 0), (1 0 0)": {"HSE06": -189, "DD-r²SCAN": -199, "r²SCAN": -196}}, "meV_per_%_of_strain_under_uniaxial_stress": {"[1 1 0], [1 0 1], [0 1 -1]": {"HSE06": -74, "DD-r²SCAN": -78, "r²SCAN": -78}, "[1 -1 0], [1 0 -1], [0 1 1]": {"HSE06": -103, "DD-r²SCAN": -108, "r²SCAN": -105}}}}], "levels": [{"transition": "(+3/+1)", "notes": ["In r²SCAN it lies outside the gap."], "above_the_valence_band_eV": {"HSE06": 0.09, "DD-r²SCAN": 0.07, "r²SCAN": -0.12}, "growth_of_its_distance_from_the_valence_band_meV_per_GPa": {"HSE06": -8, "DD-r²SCAN": -7, "r²SCAN": -8}, "growth_of_its_distance_from_the_conduction_band_meV_per_GPa": {"HSE06": -10, "DD-r²SCAN": -10, "r²SCAN": -9}}, {"transition": "(+1/0)", "above_the_valence_band_eV": {"HSE06": 1.04, "DD-r²SCAN": 0.95, "r²SCAN": 0.69}, "growth_of_its_distance_from_the_valence_band_meV_per_GPa": {"HSE06": -11, "DD-r²SCAN": -10, "r²SCAN": -11}, "growth_of_its_distance_from_the_conduction_band_meV_per_GPa": {"HSE06": -7, "DD-r²SCAN": -7, "r²SCAN": -7}}], "agreement_of_the_methods": "Each of the defect's volumes and slopes has 3 methods. Of the 18 that aren't close to zero, they agree on every sign, and their range is a median 4% of the largest size. They agree on the order of the charges' volumes.", "series_in_HSE06": {"hydrostatic_pressure": {"volume_change_%": [-1.5, 0.0, 1.5], "pressure_GPa": [1.52, 0.0, -1.42], "band_gap_eV": [1.109, 1.136, 1.162], "charge_+3": {"change_in_formation_energy_meV": [269, 0, -262], "the_same_at_the_conduction_band_meV": [188, 0, -184], "mean_distance_from_Te_to_its_3_nearest_Si_Å": [2.593, 2.605, 2.618], "mean_distance_from_Bi_to_its_3_nearest_Si_Å": [2.605, 2.616, 2.628]}, "charge_+1": {"change_in_formation_energy_meV": [243, 0, -239], "the_same_at_the_conduction_band_meV": [216, 0, -213], "mean_distance_from_Bi_to_its_3_nearest_Si_Å": [2.613, 2.623, 2.633], "mean_distance_from_Te_to_its_3_nearest_Si_Å": [2.537, 2.546, 2.556]}, "charge_0": {"change_in_formation_energy_meV": [226, 0, -224], "mean_distance_from_Bi_to_its_3_nearest_Si_Å": [2.613, 2.623, 2.634], "mean_distance_from_Te_to_its_3_nearest_Si_Å": [2.571, 2.582, 2.594]}, "(+3/+1)_above_the_valence_band_eV": [0.078, 0.091, 0.103], "(+1/0)_above_the_valence_band_eV": [1.02, 1.037, 1.051]}, "biaxial_strain_on_(0 0 1)_unless_another_is_named": {"strain_%": [-2.0, -1.0, 0.0, 1.0, 2.0], "stress_GPa": [-3.92, -1.9, 0.0, 1.8, 3.49], "volume_change_per_unit_strain": 1.26, "band_gap_eV": [0.89, 1.015, 1.136, 0.965, 0.799], "rise_of_the_valence_top_beyond_its_mean_slope_meV": [97, 46, 0, 86, 169], "what_spin–orbit_coupling_would_add_to_that_rise_meV": [0, 0, 0, -14, -16], "charge_+3": {"change_in_formation_energy_meV": [725, 358, 0, 32, 52], "the_same_at_the_conduction_band_meV": [-13, -5, 0, -481, -959], "mean_distance_from_Te_to_its_3_nearest_Si_Å": [2.584, 2.595, 2.605, 2.617, 2.628], "mean_distance_from_Bi_to_its_3_nearest_Si_Å": [2.598, 2.607, 2.616, 2.626, 2.636]}, "charge_+1": {"change_in_formation_energy_meV": [479, 243, 0, -121, -255], "the_same_at_the_conduction_band_meV": [233, 122, 0, -292, -592], "mean_distance_from_Bi_to_its_3_nearest_Si_Å": [2.606, 2.615, 2.623, 2.632, 2.641], "mean_distance_from_Te_to_its_3_nearest_Si_Å": [2.53, 2.538, 2.546, 2.554, 2.564]}, "charge_0": {"change_in_formation_energy_meV": [311, 170, 0, -210, -458], "mean_distance_from_Bi_to_its_3_nearest_Si_Å": [2.607, 2.615, 2.623, 2.632, 2.642], "mean_distance_from_Te_to_its_3_nearest_Si_Å": [2.559, 2.571, 2.582, 2.589, 2.592]}, "(+3/+1)_above_the_valence_band_eV": [-0.032, 0.034, 0.091, 0.014, -0.062], "notes": ["At -2% and +2%, (+3/+1) lies in the valence band, so the charge +3 isn't stable in the gap there, though the supercell holds it.", "At +2%, (+1/0) lies in the conduction band, so the charge 0 isn't stable in the gap there, though the supercell holds it."], "(+1/0)_above_the_valence_band_eV": [0.868, 0.964, 1.037, 0.948, 0.834]}, "uniaxial_stress_along_[1 1 0]_unless_another_is_named": {"strain_%": [-1.0, 0.0, 1.0], "stress_GPa": [-1.76, 0.0, 1.7], "volume_change_per_unit_strain": 0.59, "band_gap_eV": [1.027, 1.136, 1.048], "rise_of_the_valence_top_beyond_its_mean_slope_meV": [74, 0, 40], "what_spin–orbit_coupling_would_add_to_that_rise_meV": [-13, 0, -5], "charge_+3": {"direction": ["[1 -1 0]", null, "[1 1 0]"], "change_in_formation_energy_meV": [317, 0, 6], "the_same_at_the_conduction_band_meV": [-10, 0, -259], "mean_distance_from_Te_to_its_3_nearest_Si_Å": [2.603, 2.605, 2.613], "mean_distance_from_Bi_to_its_3_nearest_Si_Å": [2.614, 2.616, 2.623]}, "charge_+1": {"direction": ["[1 1 0]", null, "[1 -1 0]"], "change_in_formation_energy_meV": [146, 0, -78], "the_same_at_the_conduction_band_meV": [37, 0, -166], "mean_distance_from_Bi_to_its_3_nearest_Si_Å": [2.617, 2.623, 2.625], "mean_distance_from_Te_to_its_3_nearest_Si_Å": [2.539, 2.546, 2.547]}, "charge_0": {"direction": ["[1 1 0]", null, "[1 -1 0]"], "change_in_formation_energy_meV": [63, 0, -113], "mean_distance_from_Bi_to_its_3_nearest_Si_Å": [2.618, 2.623, 2.626], "mean_distance_from_Te_to_its_3_nearest_Si_Å": [2.574, 2.582, 2.584]}, "(+3/+1)_above_the_valence_band_eV": [0.005, 0.091, 0.049], "(+1/0)_above_the_valence_band_eV": [0.954, 1.037, 1.002]}}, "run_times": ["HSE06 relaxation and search for lower states of the perfect supercell, in the DFT code (256 atoms): 30 s on one H200.", "HSE06 relaxation and search for lower states, in the DFT code, 3 runs (256 atoms): 42 to 48 s each on one H100.", "HSE06 relaxations and searches for lower states under strain of the perfect supercell, in the DFT code, 2 runs (256 atoms): 59 to 105 s each on one H100.", "HSE06 relaxations and searches for lower states under strain of the perfect supercell, in the DFT code, 2 runs (256 atoms): 61 to 65 s each on one H200.", "HSE06 relaxations and searches for lower states under strain, in the DFT code, 3 runs (256 atoms): 262 to 295 s each on one H100.", "DD-r²SCAN relaxation and search for lower states of the perfect supercell, in the DFT code (256 atoms): 47 s on one H200.", "DD-r²SCAN relaxation and search for lower states, in the DFT code, 3 runs (256 atoms): 51 to 68 s each on one H100.", "r²SCAN relaxation and search for lower states of the perfect supercell, in the DFT code (256 atoms): 158 s on 16 vCPUs (AMD EPYC).", "r²SCAN relaxation and search for lower states, in the DFT code, 3 runs (256 atoms): 283 to 746 s each on 16 vCPUs (AMD EPYC 9755)."]}